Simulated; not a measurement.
{"formula": "Y2Mn12GaGe11", "space_group": "P6mm", "property": "Bader charges", "method": {"name": "r²SCAN, with Bader's analysis of the density", "program": "our DFT code", "known_error": "In our tests on over 100 crystals, our DFT code's and VASP's mean charges of an element differed by 0.01 e in the median, and by about 0.3 e at most, in perchlorates, where our DFT code's match a calculation with all the electrons."}, "notes": ["Sites are numbered by element in the order of the structure's list, and are given only where an element's atoms differ by 0.05 e or more.", "A Bader charge is not an oxidation state: in a salt it's usually smaller, and in an alloy it also counts how the atoms share the space.", "Our own script averages the atoms' charges, and gives any maximum of the density on a bond between two like atoms of a non-metal or metalloid to those atoms.", "Electrons between the atoms, as in an electride, count as an atom's unless the density has a maximum there.", "The remaining notes are on the crystal's structure and ground state.", "r²SCAN can give a metal moments that are too large, or that the real one lacks, and can choose the wrong order."], "values": {"mean_charges_e": {"Y": 1.63, "Mn": 0.25, "Ga": -0.11, "Ge": -0.56}, "charges_of_unlike_sites_e": {"Mn1": 0.19, "Mn2": 0.29, "Mn3": 0.26, "Mn4": 0.27, "Ge1": -0.61, "Ge2": -0.45, "Ge3": -0.45, "Ge4": -0.33, "Ge5": -0.85, "Ge6": -0.31, "Ge7": -0.85}, "mean_basin_volumes_Å3": {"Y": 14.0, "Mn": 12.0, "Ga": 16.0, "Ge": 17.6}}, "structure": {"cell": {"a": 5.204, "c": 16.281}, "sites": [["Y", "1a", 0, 0, 0], ["Y", "1a", 0, 0, 0.4988], ["Mn", "3c", 0.5, 0, 0.1216], ["Mn", "3c", 0.5, 0, 0.3716], ["Mn", "3c", 0.5, 0, 0.6238], ["Mn", "3c", 0.5, 0, 0.8715], ["Ga", "1a", 0, 0, 0.1734], ["Ge", "1a", 0, 0, 0.3269], ["Ge", "1a", 0, 0, 0.671], ["Ge", "1a", 0, 0, 0.8264], ["Ge", "2b", "1/3", "2/3", 0.245], ["Ge", "2b", "1/3", "2/3", 0.498], ["Ge", "2b", "1/3", "2/3", 0.7478], ["Ge", "2b", "1/3", "2/3", 0.9969]], "relaxed_in": "r²SCAN", "starting_structure": "a guess, made by putting other elements into another crystal's structure, and relaxing or resizing it with learned potentials"}, "ground_state": {"method": "r²SCAN", "program": "our DFT code", "energy_above_hull_meV_per_atom": 52, "magnetic_order": "ferrimagnetic"}, "run_times": {"this_property": ["Our DFT code, r²SCAN single point with Bader charges (26 atoms, 400 k-points, spin-polarised): 4.8 min on 16 vCPUs (Intel Xeon)."]}}